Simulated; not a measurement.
{"material": "R-3m PdCoO₂(0001) on P-31m CaSb₂O₆(11-20)", "family": "metals on semiconductors and insulators", "design": {"substrate": "CaSb2O6", "film": "PdCoO2", "fit": 1}, "method": "One abrupt interface between two stoichiometric slabs in vacuum, at 0 K, with the film strained to the substrate. Indices are on the axes of each space group's standard setting. Each crystal was relaxed beforehand in r²SCAN+rVV10 in VASP. The learned potential PET-MAD ranked its faces and endings, and with D3 chose the arrangement, and but for magnetic metals and some other magnets set the film's thinning and inner displacements and each slab's far face, which DFT holds as they are. r²SCAN+rVV10 in our DFT code (PAW, 480 eV, dipole correction) relaxed up to 6 Å on each side of the interface, and the same atoms of each slab alone, for up to three pairs of endings. The values are those of the pair with the highest work of separation less the cost of its two cuts, which is the potential's less what the bare slabs gain in DFT. Band edges are those of the unstrained bulk crystals in HSE06, plus any spin–orbit shift from r²SCAN in VASP, lined up by the atoms' potentials in each slab's middle, and followed to the interface along any field there.", "check_against_measurements": {"summary": "The barriers were compared with published measurements on 249 pairs, whatever face was measured and with a pair's two barriers related by its measured gap, and were 0.45 eV off for electrons and 0.53 for holes (root mean square), with the largest misses on wide gaps. Their differences between two substrates under one metal beat predicting none, though for electrons only narrowly without the gaps of over 5 eV, but those between two metals on one substrate didn't: they were 0.44 eV off against 0.38, though 70% of those measured at 0.2 eV or more had the right sign. The works were compared with those of 62 pairs, mostly from liquid drops on ceramics or glass and then raised by 28% (the median by which the solid metals' calculated surface energies exceed their liquids' measured surface tensions), and were 0.76 J/m² too high on average, most of all on nitrides, SiC and diamond, and their differences were worse than predicting none (1.04 against 0.54 J/m²). The dipole is unchecked. Where two metals' barriers were calculated to differ by 0.65 eV or more, the measured difference was typically a third of that, so a ranking of metals is the calculation's, and may not hold in real contacts. The 25 electron barriers that were calculated at 0.6 eV or less, with 1.5 eV or more for holes, were 0.5 eV too low on average. About a fifth of the library was added after this comparison: most of its magnets, ordered alloys and semimetals, every crystal of over 24 atoms, and those with Pr, Nd or a noble gas. Eleven electron barriers with those metals, seven of them Cr's, were then 0.77 eV off, or 0.43 without Cr on BN, which was 2.2 eV too low. Three more were stopped unfinished.", "properties": {"electron barrier": {"bar": "missed, with an error in a change of substrate of 0.63 eV, against a bar of 0.40 and 1.31 for predicting no change", "least_change_taken_as_resolved": "0.65 eV"}, "hole barrier": {"bar": "missed, with an error in a change of substrate of 0.80 eV, against a bar of 0.40 and 1.71 for predicting no change", "least_change_taken_as_resolved": "0.8 eV"}}, "failed": {"a barrier's change between two metals on one substrate": "an error of 0.44 eV, against a bar of 0.40 and 0.38 for predicting no change", "work of separation": "an error in a change of 1.04 J/m², against a bar of 0.45 and 0.54 for predicting no change"}}, "known_limit": "Against measurements of liquid metals on crystals with a gap, this method's works of separation did worse than predicting no change. They are those of ideal, clean faces, and can be many times the measured ones, above all on diamond, SiC and nitrides.", "warnings": ["Nothing tests how far the two crystals would react in time, or whether this interface could be grown. Other faces, endings or oxygen contents can give very different values."], "substrate": {"formula": "CaSb2O6", "space_group": "P-31m", "lattice_lengths_A": [5.253, 5.253, 4.989], "face": "(11-20)", "cells_in_the_ending": 1, "outer_planes_before_relaxing": "O₃, CaSb₂ at 1.0 Å, O₃ at 1.8 Å, O₃ at 2.7 Å", "on_the_relaxed_bare_face": "each element's outermost atom lies at a depth of 0.0 Å for O, 0.9 Å for Ca and 1.0 Å for Sb", "hse06_gap_eV": 4.8, "r2scan_rvv10_gap_without_spin_orbit_coupling_eV": 3.64, "spin_orbit_coupling_included": true, "bare_ionisation_energy_eV": 9.18, "bare_electron_affinity_eV": 4.38}, "film": {"formula": "PdCoO2", "space_group": "R-3m", "lattice_lengths_A": [2.817, 2.817, 17.74], "face": "(0001)", "cells_in_the_ending": 1, "outer_planes_before_relaxing": "Pd, O at 2.0 Å, Co at 3.0 Å", "on_the_relaxed_bare_face": "each element's outermost atom lies at a depth of 0.0 Å for Pd, 2.0 Å for O and 3.0 Å for Co", "note": "The lattice lengths are the unstrained crystal's, and the bare levels the strained film's.", "bare_work_function_eV": 4.45}, "fit": "13 cells of PdCoO₂(0001) on 2 of CaSb₂O₆(11-20), with [7-5-20] along [0001], in 90.8 Å² and 230 atoms; the film is strained by +3.4% and −1.8% in the plane and −0.1% along its normal", "values": {"electron_barrier_eV": 2.11, "hole_barrier_eV": 2.7, "work_of_separation_J_per_m2": 2.86, "shortest_distance_across_A": 1.95, "interface_dipole_eV": -2.03}, "standard_errors": {}, "definitions": {"electron_barrier_eV": "The substrate's conduction edge less the Fermi level.", "hole_barrier_eV": "The Fermi level less the substrate's valence edge.", "work_of_separation_J_per_m2": "The energy to part the interface into two relaxed slabs, with the film still strained.", "shortest_distance_across_A": "The shortest distance between an atom of the substrate and one of the film.", "interface_dipole_eV": "How far joining raises the film's levels against the substrate's, from where a common vacuum level puts them."}, "search": ["the learned potential PET-MAD, with D3's dispersion, relaxed 32 placings of 2 pairs of endings, and has a work of separation of 2.58 J/m² for this one", "CaSb₂O₆ ends, before relaxing and in one cell of its face, in O₃, CaSb₂ at 1.0 Å, O₃ at 1.8 Å, O₃ at 2.7 Å", "PdCoO₂ ends, before relaxing and in one cell of its face, in Pd, O at 2.0 Å, Co at 3.0 Å"], "other_endings": [], "bonding": "shortest distance across 1.95 Å (Pd–O, the film's atom first); contacts within 1.17 times their covalent radii and 0.7 Å of both atoms' shortest: Pd–O 7.7 per nm² at 1.95–2.16 Å, Pd–Sb 4.4 per nm² at 2.52–2.62 Å, Pd–Ca 2.2 per nm² at 3.04–3.42 Å", "structure": {"cell_A": [[-9.979, 0.0, 0.0], [-4.989, -9.098, 0.0], [0.0, 0.0, 43.2]], "symbols": "O O O Ca Sb Sb O O O O O O Ca Sb Sb O O O O O O Ca Sb Sb O O O O O O Ca Sb Sb O O O O O O Ca Sb Sb O O O O O O Ca Sb Sb O O O O O O Ca Sb Sb O O O O O O Ca Sb Sb O O O O O O Ca Sb Sb O O O O O O Ca Sb Sb O O O O O O Ca Sb Sb O O O O O O Ca Sb Sb O O O O O O Ca Sb Sb O O O O O O Ca Sb Sb O O O O Co O Pd O Co O Pd O Co O Pd O Co O Pd O Co O Pd O Co O Pd O Co O Pd O Co O Pd O Co O Pd O Co O Pd O Co O Pd O Co O Pd O Co O Pd O Co O Pd O Co O Pd O Co O Pd O Co O Pd O Co O Pd O Co O Pd O Co O Pd O Co O Pd O Co O Pd O Co O Pd O Co O Pd O Co O Pd O Co O Pd", "substrate_atoms": 126, "positions_from_the_learned_potential_A": [[-8.57, -7.45, 7.07], [-8.57, -1.65, 7.07], [-8.77, -4.55, 7.3], [-9.84, -0.0, 8.03], [-7.79, -3.01, 8.05], [-7.79, -6.09, 8.05], [-6.54, -4.55, 8.51], [-6.46, -1.76, 8.97], [-6.46, -7.34, 8.97], [-8.65, -2.9, 9.81], [-8.65, -6.2, 9.82], [-8.58, -0.0, 9.99], [-10.07, -4.55, 10.68], [-7.48, -7.58, 10.67], [-7.48, -1.52, 10.67], [-6.38, -0.0, 11.34], [-6.39, -6.22, 11.65], [-6.39, -2.88, 11.65], [-8.58, -7.42, 12.34], [-8.58, -1.67, 12.34], [-8.58, -4.55, 12.62], [-9.98, -0.0, 13.31], [-7.48, -3.03, 13.31], [-7.48, -6.07, 13.31], [-6.39, -4.55, 14.0], [-6.39, -1.67, 14.28], [-6.39, -7.42, 14.28], [-8.58, -2.88, 14.97], [-8.58, -6.22, 14.97], [-8.58, -0.0, 15.24], [-9.98, -4.55, 15.94], [-7.48, -7.58, 15.94], [-7.48, -1.52, 15.94], [-6.39, -0.0, 16.63], [-6.39, -6.22, 16.9], [-6.39, -2.88, 16.9], [-8.58, -7.42, 17.6], [-8.58, -1.67, 17.6], [-8.58, -4.55, 17.87], [-9.98, -0.0, 18.56], [-7.48, -3.03, 18.56], [-7.48, -6.07, 18.56], [-6.39, -4.55, 19.26], [-6.4, -1.68, 19.5], [-6.41, -7.43, 19.53], [-8.57, -2.91, 20.25], [-8.58, -6.22, 20.23], [-8.6, -0.04, 20.5], [-9.95, -4.61, 21.32], [-7.46, -7.53, 21.22], [-7.47, -1.55, 21.18], [-6.36, -0.0, 21.7], [-6.38, -6.15, 22.13], [-6.28, -2.81, 22.14], [-8.52, -7.28, 22.9], [-8.36, -1.54, 22.97], [-8.34, -4.36, 23.23], [-9.87, -9.04, 23.32], [-7.15, -2.84, 23.95], [-7.35, -5.96, 23.89], [-5.96, -4.5, 24.39], [-5.59, -1.69, 24.51], [-6.18, -7.42, 24.54], [-13.56, -7.45, 7.07], [-3.58, -1.65, 7.07], [-3.78, -4.55, 7.3], [-4.85, -0.0, 8.03], [-2.8, -3.01, 8.05], [-12.78, -6.09, 8.05], [-11.53, -4.55, 8.51], [-1.47, -1.76, 8.97], [-11.45, -7.34, 8.97], [-3.66, -2.9, 9.81], [-3.66, -6.2, 9.82], [-3.59, -0.0, 9.99], [-5.08, -4.55, 10.68], [-12.47, -7.58, 10.67], [-2.49, -1.52, 10.67], [-1.39, -0.0, 11.34], [-11.38, -6.22, 11.65], [-11.38, -2.88, 11.65], [-13.56, -7.42, 12.34], [-3.59, -1.67, 12.34], [-3.59, -4.55, 12.62], [-4.99, -0.0, 13.31], [-2.49, -3.03, 13.31], [-12.47, -6.07, 13.31], [-11.38, -4.55, 14.0], [-1.4, -1.67, 14.28], [-11.38, -7.42, 14.28], [-3.59, -2.88, 14.97], [-3.59, -6.22, 14.97], [-3.59, -0.0, 15.24], [-4.99, -4.55, 15.94], [-12.47, -7.58, 15.94], [-2.49, -1.52, 15.94], [-1.4, -0.0, 16.63], [-11.38, -6.22, 16.9], [-11.38, -2.88, 16.9], [-13.56, -7.42, 17.6], [-3.59, -1.67, 17.6], [-3.59, -4.55, 17.87], [-4.99, -0.0, 18.56], [-2.49, -3.03, 18.56], [-12.47, -6.07, 18.56], [-11.38, -4.55, 19.26], [-1.4, -1.67, 19.53], [-11.39, -7.43, 19.5], [-3.56, -2.87, 20.25], [-3.61, -6.23, 20.2], [-3.6, -0.0, 20.65], [-4.95, -4.54, 21.22], [-12.5, -7.59, 21.15], [-2.42, -1.55, 21.23], [-6.34, -9.07, 21.82], [-11.39, -6.34, 22.2], [-11.29, -2.9, 22.22], [-13.62, -7.48, 22.78], [-3.39, -1.67, 22.95], [-3.41, -4.63, 23.08], [-9.98, -0.03, 23.56], [-2.39, -3.12, 23.92], [-12.49, -6.26, 23.9], [-11.12, -4.82, 24.44], [-1.07, -1.74, 24.75], [-11.37, -7.81, 24.54], [-8.63, -3.37, 36.13], [-8.25, -4.99, 35.28], [-7.89, -6.61, 34.3], [-7.88, -6.62, 32.33], [-7.87, -6.61, 30.34], [-8.65, -3.35, 29.4], [-8.29, -4.96, 28.44], [-8.2, -5.31, 26.3], [-9.39, -6.17, 36.13], [-9.02, -7.79, 35.28], [-3.66, -0.31, 34.3], [-3.66, -0.32, 32.33], [-3.66, -0.32, 30.34], [-9.42, -6.13, 29.38], [-9.05, -7.76, 28.46], [-8.99, -7.89, 26.4], [-10.16, -8.97, 36.13], [-4.8, -1.49, 35.28], [-4.43, -3.11, 34.3], [-4.42, -3.12, 32.33], [-4.42, -3.12, 30.33], [-10.19, -8.93, 29.38], [-4.84, -1.45, 28.42], [-5.11, -1.53, 26.41], [-11.31, -4.07, 36.13], [-10.94, -5.69, 35.28], [-10.57, -7.31, 34.3], [-10.57, -7.32, 32.33], [-10.56, -7.32, 30.33], [-11.35, -4.03, 29.39], [-10.96, -5.63, 28.42], [-10.96, -5.29, 26.42], [-12.08, -6.87, 36.13], [-11.71, -8.49, 35.28], [-6.35, -1.01, 34.3], [-6.34, -1.02, 32.33], [-6.33, -1.03, 30.33], [-12.11, -6.83, 29.37], [-11.74, -8.45, 28.43], [-11.62, -8.24, 26.44], [-7.86, -0.57, 36.13], [-7.49, -2.19, 35.28], [-7.12, -3.81, 34.3], [-7.11, -3.82, 32.33], [-7.09, -3.83, 30.34], [-7.89, -0.54, 29.4], [-7.54, -2.16, 28.47], [-7.64, -2.44, 26.4], [-4.02, -4.77, 36.13], [-3.65, -6.39, 35.28], [-13.26, -8.01, 34.3], [-13.25, -8.02, 32.33], [-13.22, -8.01, 30.34], [-4.05, -4.74, 29.39], [-3.69, -6.35, 28.45], [-3.52, -6.29, 26.3], [-4.79, -7.57, 36.13], [-9.41, -0.09, 35.28], [-9.04, -1.71, 34.3], [-9.03, -1.72, 32.33], [-9.03, -1.72, 30.34], [-4.81, -7.53, 29.41], [-9.42, -0.05, 28.5], [-9.17, -0.04, 26.45], [-10.55, -1.27, 36.13], [-10.17, -2.89, 35.28], [-9.81, -4.51, 34.3], [-9.8, -4.52, 32.33], [-9.8, -4.53, 30.34], [-10.58, -1.23, 29.39], [-10.18, -2.87, 28.44], [-10.28, -2.65, 26.46], [-6.71, -5.47, 36.13], [-6.34, -7.09, 35.28], [-5.97, -8.71, 34.3], [-5.96, -8.71, 32.33], [-5.96, -8.72, 30.34], [-6.74, -5.44, 29.38], [-6.35, -7.07, 28.46], [-6.23, -7.23, 26.49], [-7.48, -8.27, 36.13], [-2.11, -0.79, 35.28], [-1.75, -2.41, 34.3], [-1.74, -2.42, 32.33], [-1.74, -2.42, 30.33], [-7.51, -8.23, 29.4], [-2.18, -0.73, 28.45], [-2.05, -0.82, 26.44], [-3.25, -1.97, 36.13], [-2.88, -3.59, 35.28], [-12.49, -5.21, 34.3], [-12.48, -5.22, 32.33], [-12.47, -5.22, 30.33], [-3.3, -1.94, 29.39], [-2.94, -3.55, 28.46], [-3.03, -3.4, 26.37], [-5.94, -2.67, 36.13], [-5.57, -4.29, 35.28], [-5.2, -5.91, 34.3], [-5.19, -5.92, 32.33], [-5.19, -5.92, 30.34], [-5.97, -2.64, 29.38], [-5.59, -4.27, 28.42], [-5.65, -4.4, 26.4]], "relaxed_positions_A": [[-8.57, -7.45, 7.07], [-8.57, -1.65, 7.07], [-8.77, -4.55, 7.3], [-9.84, -0.0, 8.03], [-7.79, -3.01, 8.05], [-7.79, -6.09, 8.05], [-6.54, -4.55, 8.51], [-6.46, -1.76, 8.97], [-6.46, -7.34, 8.97], [-8.65, -2.9, 9.81], [-8.65, -6.2, 9.82], [-8.58, -0.0, 9.99], [-10.07, -4.55, 10.68], [-7.48, -7.58, 10.67], [-7.48, -1.52, 10.67], [-6.38, -0.0, 11.34], [-6.39, -6.22, 11.65], [-6.39, -2.88, 11.65], [-8.58, -7.42, 12.34], [-8.58, -1.67, 12.34], [-8.58, -4.55, 12.62], [-9.98, 0.0, 13.31], [-7.48, -3.03, 13.31], [-7.48, -6.07, 13.31], [-6.39, -4.55, 14.0], [-6.39, -1.67, 14.28], [-6.39, -7.42, 14.28], [-8.58, -2.88, 14.97], [-8.58, -6.22, 14.97], [-8.58, 0.0, 15.24], [-9.98, -4.55, 15.94], [-7.48, -7.58, 15.94], [-7.48, -1.52, 15.94], [-6.39, 0.0, 16.63], [-6.39, -6.22, 16.9], [-6.39, -2.88, 16.9], [-8.58, -7.42, 17.6], [-8.58, -1.67, 17.6], [-8.58, -4.55, 17.87], [-9.98, 0.0, 18.56], [-7.48, -3.03, 18.56], [-7.48, -6.07, 18.56], [-6.39, -4.55, 19.26], [-6.4, -1.68, 19.5], [-6.41, -7.44, 19.52], [-8.56, -2.91, 20.25], [-8.58, -6.23, 20.23], [-8.6, -0.04, 20.51], [-9.93, -4.6, 21.32], [-7.45, -7.54, 21.21], [-7.46, -1.55, 21.17], [-6.35, -0.0, 21.68], [-6.34, -6.18, 22.13], [-6.26, -2.8, 22.13], [-8.48, -7.3, 22.9], [-8.35, -1.57, 22.95], [-8.29, -4.38, 23.18], [-9.86, -9.07, 23.28], [-7.14, -2.86, 23.94], [-7.32, -5.98, 23.89], [-5.94, -4.51, 24.38], [-5.58, -1.7, 24.5], [-6.15, -7.45, 24.55], [-13.56, -7.45, 7.07], [-3.58, -1.65, 7.07], [-3.78, -4.55, 7.3], [-4.85, -0.0, 8.03], [-2.8, -3.01, 8.05], [-12.78, -6.09, 8.05], [-11.53, -4.55, 8.51], [-1.47, -1.76, 8.97], [-11.45, -7.34, 8.97], [-3.66, -2.9, 9.81], [-3.66, -6.2, 9.82], [-3.59, -0.0, 9.99], [-5.08, -4.55, 10.68], [-12.47, -7.58, 10.67], [-2.49, -1.52, 10.67], [-1.39, -0.0, 11.34], [-11.38, -6.22, 11.65], [-11.38, -2.88, 11.65], [-13.56, -7.42, 12.34], [-3.59, -1.67, 12.34], [-3.59, -4.55, 12.62], [-4.99, 0.0, 13.31], [-2.49, -3.03, 13.31], [-12.47, -6.07, 13.31], [-11.38, -4.55, 14.0], [-1.4, -1.67, 14.28], [-11.38, -7.42, 14.28], [-3.59, -2.88, 14.97], [-3.59, -6.22, 14.97], [-3.59, 0.0, 15.24], [-4.99, -4.55, 15.94], [-12.47, -7.58, 15.94], [-2.49, -1.52, 15.94], [-1.4, 0.0, 16.63], [-11.38, -6.22, 16.9], [-11.38, -2.88, 16.9], [-13.56, -7.42, 17.6], [-3.59, -1.67, 17.6], [-3.59, -4.55, 17.87], [-4.99, 0.0, 18.56], [-2.49, -3.03, 18.56], [-12.47, -6.07, 18.56], [-11.38, -4.55, 19.26], [-1.39, -1.67, 19.52], [-11.39, -7.43, 19.5], [-3.55, -2.87, 20.25], [-3.59, -6.23, 20.21], [-3.6, -0.0, 20.65], [-4.93, -4.54, 21.23], [-12.48, -7.59, 21.15], [-2.42, -1.55, 21.21], [-6.33, -9.08, 21.79], [-11.35, -6.35, 22.19], [-11.27, -2.89, 22.21], [-13.56, -7.5, 22.81], [-3.39, -1.68, 22.92], [-3.36, -4.63, 23.06], [-9.96, -0.05, 23.5], [-2.39, -3.11, 23.91], [-12.43, -6.26, 23.92], [-11.08, -4.78, 24.43], [-1.07, -1.71, 24.73], [-11.2, -7.75, 24.59], [-8.66, -3.36, 36.13], [-8.28, -4.98, 35.27], [-7.92, -6.6, 34.29], [-7.91, -6.61, 32.33], [-7.91, -6.6, 30.33], [-8.67, -3.34, 29.39], [-8.31, -4.94, 28.42], [-8.2, -5.35, 26.28], [-9.42, -6.16, 36.13], [-9.05, -7.78, 35.27], [-3.69, -0.3, 34.29], [-3.69, -0.31, 32.33], [-3.69, -0.31, 30.33], [-9.45, -6.12, 29.36], [-9.07, -7.75, 28.42], [-9.1, -7.86, 26.39], [-10.19, -8.96, 36.13], [-4.83, -1.48, 35.27], [-4.46, -3.1, 34.29], [-4.45, -3.11, 32.33], [-4.45, -3.11, 30.33], [-10.22, -8.93, 29.37], [-4.87, -1.45, 28.41], [-5.14, -1.56, 26.4], [-11.34, -4.06, 36.13], [-10.97, -5.68, 35.27], [-10.6, -7.3, 34.29], [-10.59, -7.3, 32.33], [-10.59, -7.31, 30.32], [-11.37, -4.03, 29.38], [-10.99, -5.62, 28.4], [-10.99, -5.24, 26.4], [-12.11, -6.86, 36.13], [-11.74, -8.48, 35.27], [-6.38, -1.0, 34.29], [-6.37, -1.01, 32.33], [-6.36, -1.02, 30.33], [-12.14, -6.82, 29.37], [-11.79, -8.46, 28.43], [-11.66, -8.24, 26.45], [-7.89, -0.56, 36.13], [-7.52, -2.18, 35.27], [-7.15, -3.8, 34.29], [-7.14, -3.81, 32.33], [-7.12, -3.82, 30.33], [-7.91, -0.54, 29.4], [-7.56, -2.15, 28.45], [-7.67, -2.47, 26.38], [-4.05, -4.76, 36.13], [-3.68, -6.38, 35.27], [-13.29, -8.0, 34.29], [-13.28, -8.0, 32.33], [-13.26, -8.0, 30.34], [-4.08, -4.73, 29.38], [-3.72, -6.34, 28.43], [-3.51, -6.28, 26.29], [-4.82, -7.56, 36.13], [-9.44, -0.08, 35.27], [-9.07, -1.7, 34.29], [-9.06, -1.71, 32.33], [-9.06, -1.71, 30.34], [-4.84, -7.52, 29.4], [-9.45, -0.04, 28.48], [-9.23, -0.04, 26.45], [-10.58, -1.26, 36.13], [-10.2, -2.88, 35.27], [-9.83, -4.5, 34.29], [-9.83, -4.51, 32.33], [-9.82, -4.52, 30.33], [-10.61, -1.23, 29.38], [-10.2, -2.86, 28.44], [-10.31, -2.61, 26.46], [-6.74, -5.46, 36.13], [-6.36, -7.08, 35.27], [-6.0, -8.7, 34.29], [-5.99, -8.7, 32.33], [-5.99, -8.72, 30.34], [-6.76, -5.43, 29.38], [-6.38, -7.06, 28.46], [-6.25, -7.23, 26.48], [-7.51, -8.26, 36.13], [-2.14, -0.78, 35.27], [-1.78, -2.4, 34.29], [-1.77, -2.41, 32.33], [-1.76, -2.41, 30.33], [-7.54, -8.23, 29.39], [-2.2, -0.72, 28.43], [-2.07, -0.81, 26.42], [-3.28, -1.96, 36.13], [-2.91, -3.58, 35.27], [-12.52, -5.2, 34.29], [-12.51, -5.21, 32.33], [-12.5, -5.21, 30.33], [-3.32, -1.93, 29.38], [-2.96, -3.55, 28.44], [-3.05, -3.38, 26.36], [-5.97, -2.66, 36.13], [-5.6, -4.28, 35.27], [-5.23, -5.9, 34.29], [-5.22, -5.91, 32.33], [-5.22, -5.91, 30.34], [-6.0, -2.63, 29.37], [-5.61, -4.27, 28.4], [-5.67, -4.4, 26.38]], "largest_force_eV_per_A": 0.062}, "run_times": ["structure search with the learned potential PET-MAD and D3 (230 atoms): 538 s on 16 vCPUs (AMD EPYC).", "r²SCAN+rVV10 potentials and edges of a bulk crystal in our DFT code (9 atoms): 4 s on 16 vCPUs (AMD EPYC).", "HSE06 band edges of a bulk crystal in our DFT code (9 atoms): 10 s on 16 vCPUs (AMD EPYC).", "r²SCAN+rVV10 relaxation of a slab in our DFT code, 3 runs (104 to 230 atoms): 156 to 750 s each on 16 vCPUs (AMD EPYC, Intel Xeon).", "r²SCAN+rVV10 single point of a slab in our DFT code (230 atoms): 338 s on 60 vCPUs (AMD EPYC).", "r²SCAN+rVV10 single point of a slab in our DFT code, 2 runs (104 to 126 atoms): 118 to 132 s each on 16 vCPUs (AMD EPYC)."]}